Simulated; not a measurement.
{"series": "Adsorption of the compounds MCp2 on α-cristobalite SiO₂(101) with 2.4 OSiMe₃ and 2.4 OH per nm²", "what_changes": "the central atom M", "about": "These values are gathered from the members' own records, and the series may have further members that aren't given here. A pair of members is compared in the methods that have both. The methods disagree on it if two put it in opposite orders, each by more than any stated margin, and it's otherwise too close to tell if one is within that margin. Signs are counted likewise. A percentage is null where the mean size is within the margin. Agreement between methods doesn't show that they're right.", "quantities": [{"quantity": "adsorption energy, in eV", "methods_and_checks": ["Plane-wave PAW DFT, with one adsorbate in a periodic slab's cell. A learned potential proposed the poses, r²SCAN+rVV10 relaxed the best, and the other functionals took its lowest structure, which they relaxed again on metals and left as it was elsewhere, so another form may be lower in them. Each value is for the lowest structure found in which the adsorbate stays whole, counted from the clean slab and the free adsorbate, and is negative for binding. A member that reacted in every start, or in effect in its lowest structure, is missing. Reactions weren't searched for and no barrier was calculated, so a member with no remark on a lower product may be only metastable too. Members can also differ in their cell, as each one's coverage shows, and unlike surfaces in their slab's thickness and in how fully they're ended."], "members": [{"member": "MgCp2", "note": "0.6 per nm²; no bond to the surface; its class is unchecked against measurements", "r²SCAN+rVV10": -0.46, "rev-vdW-DF2": -0.41, "RPBE-D3": -0.49, "HSE06-D3": -0.51, "ωB97M-V": -0.52}, {"member": "CoCp2", "note": "0.6 per nm²; no bond to the surface; its class is unchecked against measurements; its own record has a doubt", "r²SCAN+rVV10": -0.45, "rev-vdW-DF2": -0.4, "RPBE-D3": -0.44, "HSE06-D3": -0.48, "ωB97M-V": -0.53}, {"member": "NiCp2", "note": "0.6 per nm²; no bond to the surface; the search also met a lower product of a reaction, at -0.55 eV in r²SCAN+rVV10; its class is unchecked against measurements", "r²SCAN+rVV10": -0.46, "rev-vdW-DF2": -0.41, "RPBE-D3": -0.47, "HSE06-D3": -0.48, "ωB97M-V": -0.53}, {"member": "RuCp2", "note": "0.6 per nm²; no bond to the surface; its class is unchecked against measurements", "r²SCAN+rVV10": -0.49, "rev-vdW-DF2": -0.43, "RPBE-D3": -0.51, "HSE06-D3": -0.54, "ωB97M-V": -0.57}], "agreement": {"margin": 0.05, "all methods": {"on_each_member's_sign": {"agree": 4, "disagree": 0}, "on_each_pair's_order": {"agree": 0, "disagree": 0, "too_close_to_tell": 6}}, "rev-vdW-DF2 against r²SCAN+rVV10": {"on_each_member's_sign": {"agree": 4, "disagree": 0}, "on_each_pair's_order": {"agree": 0, "disagree": 0, "too_close_to_tell": 6}, "mean_difference": 0.0525, "mean_absolute_difference_as_percent_of_the_mean_size": 11.3, "mean_absolute_difference_in_changes_between_members_as_percent_of_their_mean_size": null}, "RPBE-D3 against r²SCAN+rVV10": {"on_each_member's_sign": {"agree": 4, "disagree": 0}, "on_each_pair's_order": {"agree": 0, "disagree": 0, "too_close_to_tell": 6}, "mean_difference": -0.0125, "mean_absolute_difference_as_percent_of_the_mean_size": 3.8, "mean_absolute_difference_in_changes_between_members_as_percent_of_their_mean_size": null}, "HSE06-D3 against r²SCAN+rVV10": {"on_each_member's_sign": {"agree": 4, "disagree": 0}, "on_each_pair's_order": {"agree": 0, "disagree": 0, "too_close_to_tell": 6}, "mean_difference": -0.0375, "mean_absolute_difference_as_percent_of_the_mean_size": 8.1, "mean_absolute_difference_in_changes_between_members_as_percent_of_their_mean_size": null}, "ωB97M-V against r²SCAN+rVV10": {"on_each_member's_sign": {"agree": 4, "disagree": 0}, "on_each_pair's_order": {"agree": 0, "disagree": 0, "too_close_to_tell": 6}, "mean_difference": -0.0725, "mean_absolute_difference_as_percent_of_the_mean_size": 15.6, "mean_absolute_difference_in_changes_between_members_as_percent_of_their_mean_size": null}}}]}